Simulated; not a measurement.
{"formula": "RaReN3", "space_group": "C2/c", "property": "Bader charges", "method": {"name": "r²SCAN, with Bader's analysis of the density", "program": "our DFT code", "known_error": "In our tests on over 100 crystals, our DFT code's and VASP's mean charges of an element differed by 0.01 e in the median, and by about 0.3 e at most, in perchlorates, where our DFT code's match a calculation with all the electrons."}, "notes": ["Sites are numbered by element in the order of the structure's list, and are given only where an element's atoms differ by 0.05 e or more.", "A Bader charge is not an oxidation state: in a salt it's usually smaller, and in an alloy it also counts how the atoms share the space.", "Our own script averages the atoms' charges, and gives any maximum of the density on a bond between two like atoms of a non-metal or metalloid to those atoms.", "The values leave out spin–orbit coupling.", "The remaining notes are on the crystal's structure and ground state.", "Nearly all the compounds of Ra from which the hull is built are copies of like elements' compounds, so a missing competing phase is likelier than usual.", "The gap in r²SCAN is typically 20 to 30% too narrow, by our tests."], "structure": {"cell": {"a": 11.233, "b": 11.822, "c": 6.057, "beta": 99.55}, "sites": [["Ra", "4e", 0, 0.1034, 0.25], ["Ra", "4e", 0, 0.6707, 0.25], ["Re", "8f", 0.2141, 0.4187, 0.2645], ["N", "8f", 0.1298, 0.1057, 0.6902], ["N", "8f", 0.139, 0.2922, 0.1942], ["N", "8f", 0.1643, 0.4815, 0.5232]], "relaxed_in": "r²SCAN", "starting_structure": "a guess, made by putting other elements into another crystal's structure, with its cell estimated from like compounds, by learned potentials and a fit to DFT's volumes"}, "values": {"mean_charges_e": {"Ra": 1.62, "Re": 2.27, "N": -1.3}, "charges_of_unlike_sites_e": {"N1": -1.3, "N2": -1.2, "N3": -1.4}, "mean_basin_volumes_Å3": {"Ra": 29.1, "Re": 13.9, "N": 18.7}}, "ground_state": {"method": "r²SCAN", "program": "our DFT code", "energy_above_hull_meV_per_atom": 0, "magnetic_order": "none"}, "run_times": {"this_property": ["Our DFT code, r²SCAN single point with Bader charges (20 atoms, 96 k-points): 22 s on 16 vCPUs (Intel Xeon)."]}}